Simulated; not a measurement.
{"formula": "YScGa", "space_group": "Pnma", "property": "plasma frequency and Fermi velocity", "method": {"name": "r²SCAN", "program": "The DFT code and BoltzTraP2 26.3.1", "known_error": "In our tests on 28 metals, its plasma frequencies missed the measured ones by 13% in the median and were mostly too high, most of all in the magnets Fe and FeSn, at 1.7 and 2.6 times the measured."}, "notes": ["BoltzTraP2 interpolated the bands from 140 irreducible k-points. The sums over the Fermi surface are at 300 K, without spin–orbit coupling. The plasma frequency is Drude's, unscreened. All electrons are taken to have one mean free path λ, which isn't calculated. Correlations that make electrons heavier are left out.", "These are the figures of the magnetic order that is given, and can change much with that order.", "The remaining notes are on the crystal's structure and ground state.", "r²SCAN can give a metal moments that are too large, or that the real one lacks, and can choose the wrong order."], "caution": "The crystal's structure or ground state is in some doubt; see the notes after the results.", "values": {"plasma_frequency_eV": 2.06, "rms_fermi_velocity_1e5_m_per_s": 2.67, "resistivity_times_mean_free_path_1e-16_ohm_m2": 33.0, "lowest_plasma_frequency_eV": 1.61, "highest_plasma_frequency_eV": 2.67, "resistivity_times_mean_free_path_along_best_axis_1e-16_ohm_m2": 20.6, "resistivity_times_mean_free_path_along_worst_axis_1e-16_ohm_m2": 48.8, "spin_polarisation_of_current_percent": 36}, "structure": {"cell": {"a": 7.64, "b": 4.248, "c": 8.865}, "sites": [["Y", "4c", 0.0302, 0.25, 0.1683], ["Sc", "4c", 0.1379, 0.25, 0.5622], ["Ga", "4c", 0.2662, 0.25, 0.8676]], "relaxed_in": "r²SCAN", "starting_structure": "a guess, made by putting other elements into another crystal's structure, and relaxing or resizing it with learned potentials"}, "ground_state": {"method": "r²SCAN", "program": "dft", "energy_above_hull_meV_per_atom": 0, "magnetic_order": "ferromagnetic"}, "notes_on_the_results": {"notes": ["The plasma frequency is 2.67 eV along b, 1.72 along c and 1.61 along a, with a root mean square of 2.06.", "The resistivity times λ is 20.6 × 10⁻¹⁶ Ω m² along b, 45.8 along c and 48.8 along a, with a harmonic mean of 33.0.", "The mean plasma frequency is 1.70 eV for the majority spin and 1.16 eV for the minority spin, which add in squares. In these sums the two spins have 0.46 and 0.08 states per eV and atom, with root-mean-square velocities of 2.39 and 3.85 × 10⁵ m/s. With one relaxation time, the current's spin polarisation is 36%, in favour of the majority spin.", "The remaining notes are on the crystal's structure and ground state.", "Learned potentials relaxed some other structures of this formula and put them higher, and DFT didn't calculate them, so one may still be lower."]}, "run_times": {"this_property": ["r²SCAN single point with band energies, 3 runs (12 atoms, 320 k-points, spin-polarised): from 33 s (bands at 60 k-points) to 52 s (bands at 320 k-points) on 16 vCPUs (Intel Xeon), summing to 2.2 min.", "BoltzTraP2, band interpolation and Boltzmann transport, 2 runs (12 atoms): 4 s (19 bands, 60 irreducible k-points) and 6 s (18 bands, 140 irreducible k-points) on 4 vCPUs (AMD EPYC).", "Together these used 36 vCPU-minutes."]}}